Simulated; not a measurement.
{"material": "Amm2 BaTiO₃(100) on P-3m1 Nd₂O₂Se(01-11)", "family": "junctions of semiconductors and insulators", "design": {"substrate": "Nd2O2Se", "film": "BaTiO3 Amm2", "fit": 1}, "method": "One abrupt interface between two stoichiometric slabs in vacuum, at 0 K, with the film strained to the substrate. Indices are on the axes of each space group's standard setting. Each crystal was relaxed beforehand in r²SCAN+rVV10 in VASP. The learned potential PET-MAD ranked its faces and endings, and with D3 chose the arrangement, and but for magnetic metals and some other magnets set the film's thinning and inner displacements and each slab's far face, which DFT holds as they are. r²SCAN+rVV10 in our DFT code (PAW, 480 eV, dipole correction) relaxed up to 6 Å on each side of the interface, and the same atoms of each slab alone, for up to three pairs of endings. The values are those of the pair with the highest work of separation less the cost of its two cuts, which is the potential's less what the bare slabs gain in DFT. Band edges are those of the unstrained bulk crystals in HSE06, plus any spin–orbit shift from r²SCAN in VASP, lined up by the atoms' potentials in each slab's middle, and followed to the interface along any field there.", "check_against_measurements": {"summary": "The valence offsets were compared with published measurements on 103 pairs, whatever face was measured, and the conduction offsets on 40, many of them derived from measured gaps. They were 0.91 and 0.93 eV off (root mean square). Half of the valence offsets were within 0.38 eV, but 19 missed by over 1 eV, and the worst by 3.9 eV. Sorted afterwards, those with a face that is said to be made neutral by a partly filled plane, or with a warning of a field, did no better than predicting no change, and those with a gap of over 6 eV were about 1.2 eV off. The work and the dipole are unchecked. About a fifth of the library was added after this comparison: most of its magnets, ordered alloys and semimetals, every crystal of over 24 atoms, and those with Pr, Nd or a noble gas.", "properties": {"valence offset": {"bar": "missed, with a mean error in a change of 0.92 eV, against a bar of 0.35 and 1.76 for predicting no change", "least_change_taken_as_resolved": "0.95 eV"}, "conduction offset": {"bar": "missed, with a mean error in a change of 0.70 eV, against a bar of 0.35 and 1.42 for predicting no change", "least_change_taken_as_resolved": "0.95 eV"}}}, "warnings": ["The 4f electrons of Nd are held in the core, as for a trivalent atom, by pslibrary's PAW files with an added f projector that was set by agreement with VASP.", "In real Nd₂O₂Se, 4f levels can lie inside this gap, which may then be narrower, and neither code has them.", "Nothing tests how far the two crystals would react in time, or whether this interface could be grown. Other faces, endings or oxygen contents can give very different values."], "substrate": {"formula": "Nd2O2Se", "space_group": "P-3m1", "lattice_lengths_A": [3.991, 3.991, 7.023], "face": "(01-11)", "cells_in_the_ending": 1, "outer_planes_before_relaxing": "O, Nd₂Se at 0.9 Å, O at 1.8 Å", "on_the_relaxed_bare_face": "each element's outermost atom lies at a depth of 0.0 Å for O, 0.5 Å for Se and 0.6 Å for Nd", "hse06_gap_eV": 2.98, "r2scan_rvv10_gap_without_spin_orbit_coupling_eV": 2.46, "spin_orbit_coupling_included": true, "bare_ionisation_energy_eV": 5.23, "bare_electron_affinity_eV": 2.24}, "film": {"formula": "BaTiO3", "space_group": "Amm2", "lattice_lengths_A": [3.972, 5.668, 5.683], "face": "(100)", "cells_in_the_ending": 1, "outer_planes_before_relaxing": "TiO₂, BaO at 2.0 Å", "on_the_relaxed_bare_face": "each element's outermost atom lies at a depth of 0.0 Å for O, 0.1 Å for Ti and 1.9 Å for Ba", "note": "The lattice lengths are the unstrained crystal's, and the bare levels the strained film's.", "hse06_gap_eV": 3.52, "r2scan_rvv10_gap_without_spin_orbit_coupling_eV": 2.44, "spin_orbit_coupling_included": true, "bare_ionisation_energy_eV": 7.58, "bare_electron_affinity_eV": 4.07}, "fit": "4 cells of BaTiO₃(100) on 2 of Nd₂O₂Se(01-11), with [011] along [2-1-10], in 62.5 Å² and 160 atoms; the film is strained by −0.6% and −2.5% in the plane and +1.2% along its normal", "values": {"valence_offset_eV": -1.81, "conduction_offset_eV": -1.28, "work_of_separation_J_per_m2": 1.5, "shortest_distance_across_A": 1.95, "interface_dipole_eV": 0.55, "alignment": "staggered (type II), with the lower conduction edge in BaTiO₃ and the higher valence edge in Nd₂O₂Se"}, "standard_errors": {}, "definitions": {"valence_offset_eV": "The film's valence edge less the substrate's.", "conduction_offset_eV": "The film's conduction edge less the substrate's.", "work_of_separation_J_per_m2": "The energy to part the interface into two relaxed slabs, with the film still strained.", "shortest_distance_across_A": "The shortest distance between an atom of the substrate and one of the film.", "interface_dipole_eV": "How far joining raises the film's levels against the substrate's, from where a common vacuum level puts them."}, "search": ["the learned potential PET-MAD, with D3's dispersion, relaxed 32 placings of 2 pairs of endings, and has a work of separation of 1.51 J/m² for this one", "Nd₂O₂Se ends, before relaxing and in one cell of its face, in O, Nd₂Se at 0.9 Å, O at 1.8 Å", "BaTiO₃ ends, before relaxing and in one cell of its face, in TiO₂, BaO at 2.0 Å", "the potential has no spin, and was given La in place of Nd"], "other_endings": ["in the same DFT with BaTiO₃ ending in BaO, TiO₂ at 2.0 Å, which ranks 0.86 J/m² behind: valence offset +0.21 eV, conduction offset +0.74 eV, dipole −1.16 eV and work of separation 0.64 J/m², with a bare ionisation energy of 3.86 eV for BaTiO₃ and Ba–O nearest across (its joined cell's furthest atom, of O, moved 0.27 Å; less sure, for a field in a slab and states deep in a bare slab's gap)"], "bonding": "shortest distance across 1.95 Å (Ti–O, the film's atom first); contacts within 1.17 times their covalent radii and 0.7 Å of both atoms' shortest: Ti–O 3.2 per nm² at 1.95–1.96 Å, O–Nd 9.6 per nm² at 2.53–2.92 Å, Ti–Se 3.2 per nm² at 2.79–2.80 Å", "structure": {"cell_A": [[3.991, 0.0, 0.0], [0.0, 15.655, 0.0], [0.0, 0.0, 50.4]], "symbols": "O Nd Se Nd O O Nd Se Nd O O Nd Se Nd O O Nd Se Nd O O Nd Se Nd O O Nd Se Nd O O Nd Se Nd O O Nd Se Nd O O Nd Se Nd O O Nd Se Nd O O Nd Se Nd O O Nd Se Nd O Ba O Ti O O Ba O Ti O O Ba O Ti O O Ba O Ti O O Ba O Ti O O Ba O Ti O O Ba O Ti O O Ba O Ti O O Ba O Ti O O Ba O Ti O O Ba O Ti O O Ba O Ti O O Ba O Ti O O Ba O Ti O O Ba O Ti O O Ba O Ti O O Ba O Ti O O Ba O Ti O O Ba O Ti O O Ba O Ti O O", "substrate_atoms": 60, "positions_from_the_learned_potential_A": [[3.99, 3.27, 6.65], [1.99, 2.2, 7.22], [1.99, 7.62, 7.16], [3.99, 5.34, 7.61], [1.99, 4.31, 8.41], [1.99, 1.68, 9.59], [3.99, 0.61, 10.37], [3.99, 6.13, 10.55], [1.99, 3.81, 10.73], [0.0, 2.73, 11.51], [3.99, 0.13, 12.8], [0.0, 6.9, 13.57], [2.0, 4.58, 13.71], [3.99, 2.25, 13.85], [2.0, 1.2, 14.62], [3.99, 6.43, 15.9], [2.0, 5.38, 16.67], [0.0, 3.05, 16.81], [2.0, 0.73, 16.95], [2.0, 7.5, 17.72], [1.94, 4.93, 19.05], [3.93, 3.85, 19.88], [2.0, 1.54, 20.0], [1.92, 7.04, 20.13], [3.88, 5.98, 20.95], [3.8, 3.39, 22.21], [1.97, 2.3, 23.06], [0.25, 0.01, 23.07], [3.63, 5.55, 23.38], [1.57, 4.43, 23.9], [1.99, 11.1, 6.65], [3.99, 10.03, 7.22], [3.99, 15.45, 7.16], [1.99, 13.17, 7.61], [3.99, 12.14, 8.41], [3.99, 9.51, 9.59], [1.99, 8.44, 10.37], [1.99, 13.96, 10.55], [3.99, 11.63, 10.73], [2.0, 10.55, 11.51], [2.0, 7.95, 12.8], [2.0, 14.73, 13.57], [0.0, 12.4, 13.71], [2.0, 10.08, 13.85], [0.0, 9.03, 14.62], [2.0, 14.26, 15.9], [0.0, 13.2, 16.67], [2.0, 10.88, 16.81], [3.99, 8.55, 16.95], [0.0, 15.33, 17.72], [0.06, 12.76, 19.05], [2.05, 11.68, 19.88], [3.98, 9.36, 20.0], [0.08, 14.87, 20.13], [2.11, 13.81, 20.95], [2.19, 11.2, 22.2], [0.04, 10.13, 23.04], [1.74, 7.82, 23.1], [2.36, 13.39, 23.41], [0.42, 12.28, 23.84], [2.96, 10.04, 43.72], [0.99, 12.0, 43.75], [0.93, 12.0, 41.84], [0.99, 10.04, 41.83], [3.0, 12.0, 41.84], [2.96, 10.03, 39.77], [0.99, 12.01, 39.78], [0.92, 11.94, 37.79], [1.0, 10.08, 37.79], [3.01, 12.01, 37.79], [2.95, 10.02, 35.78], [0.99, 12.01, 35.78], [0.92, 11.94, 33.77], [1.0, 10.08, 33.77], [3.01, 12.01, 33.77], [2.95, 10.02, 31.76], [0.99, 12.01, 31.76], [0.86, 11.97, 29.78], [1.01, 10.05, 29.75], [3.0, 11.99, 29.76], [2.91, 10.04, 27.71], [0.88, 11.98, 27.75], [0.69, 11.96, 25.78], [0.92, 10.12, 25.51], [2.82, 12.06, 25.8], [2.96, 13.96, 43.72], [0.99, 0.26, 43.75], [0.93, 0.26, 41.84], [0.99, 13.96, 41.83], [3.0, 0.26, 41.84], [2.96, 13.95, 39.77], [0.99, 0.26, 39.78], [0.92, 0.2, 37.79], [1.0, 13.99, 37.79], [3.01, 0.27, 37.79], [2.95, 13.94, 35.78], [0.99, 0.27, 35.78], [0.92, 0.2, 33.77], [1.0, 13.99, 33.77], [3.01, 0.27, 33.77], [2.95, 13.94, 31.76], [0.99, 0.27, 31.76], [0.89, 0.23, 29.79], [0.99, 13.97, 29.75], [3.02, 0.27, 29.76], [2.87, 13.94, 27.75], [0.97, 0.3, 27.75], [0.79, 0.19, 25.83], [1.01, 14.01, 25.74], [3.0, 0.27, 25.83], [2.96, 2.22, 43.72], [0.99, 4.17, 43.75], [0.93, 4.17, 41.84], [0.99, 2.22, 41.83], [3.0, 4.17, 41.84], [2.96, 2.2, 39.77], [0.99, 4.18, 39.78], [0.92, 4.11, 37.79], [1.0, 2.25, 37.79], [3.01, 4.19, 37.79], [2.95, 2.19, 35.78], [0.99, 4.18, 35.78], [0.92, 4.11, 33.77], [1.0, 2.25, 33.77], [3.01, 4.19, 33.77], [2.95, 2.19, 31.76], [0.99, 4.18, 31.76], [0.94, 4.14, 29.79], [1.03, 2.23, 29.76], [3.08, 4.18, 29.75], [2.99, 2.19, 27.74], [1.13, 4.13, 27.74], [1.1, 4.09, 25.79], [1.16, 2.21, 25.52], [3.28, 4.19, 25.75], [2.96, 6.13, 43.72], [0.99, 8.09, 43.75], [0.93, 8.09, 41.84], [0.99, 6.13, 41.83], [3.0, 8.09, 41.84], [2.96, 6.12, 39.77], [0.99, 8.09, 39.78], [0.92, 8.03, 37.79], [1.0, 6.16, 37.79], [3.01, 8.1, 37.79], [2.95, 6.11, 35.78], [0.99, 8.1, 35.78], [0.92, 8.03, 33.77], [1.0, 6.16, 33.77], [3.01, 8.1, 33.77], [2.95, 6.11, 31.76], [0.99, 8.1, 31.76], [0.91, 8.07, 29.79], [1.04, 6.15, 29.74], [3.05, 8.09, 29.75], [3.03, 6.11, 27.73], [1.05, 8.14, 27.73], [0.96, 8.01, 25.82], [1.07, 6.17, 25.8], [3.15, 8.1, 25.76]], "relaxed_positions_A": [[3.99, 3.27, 6.65], [1.99, 2.2, 7.22], [1.99, 7.62, 7.16], [3.99, 5.34, 7.61], [1.99, 4.31, 8.41], [1.99, 1.68, 9.59], [3.99, 0.61, 10.37], [3.99, 6.13, 10.55], [1.99, 3.81, 10.73], [0.0, 2.73, 11.51], [3.99, 0.13, 12.8], [0.0, 6.9, 13.57], [2.0, 4.58, 13.71], [3.99, 2.25, 13.85], [2.0, 1.2, 14.62], [3.99, 6.43, 15.9], [2.0, 5.38, 16.67], [0.0, 3.05, 16.81], [2.0, 0.73, 16.95], [2.0, 7.5, 17.72], [1.92, 4.91, 19.0], [3.91, 3.85, 19.78], [1.99, 1.53, 19.92], [1.91, 7.02, 20.05], [3.87, 5.97, 20.83], [3.79, 3.38, 22.08], [1.88, 2.33, 22.87], [0.19, 0.01, 22.95], [3.64, 5.52, 23.17], [1.6, 4.46, 23.73], [1.99, 11.1, 6.65], [3.99, 10.03, 7.22], [3.99, 15.45, 7.16], [1.99, 13.17, 7.61], [3.99, 12.14, 8.41], [3.99, 9.51, 9.59], [1.99, 8.44, 10.37], [1.99, 13.96, 10.55], [3.99, 11.63, 10.73], [2.0, 10.55, 11.51], [2.0, 7.95, 12.8], [2.0, 14.73, 13.57], [0.0, 12.4, 13.71], [2.0, 10.08, 13.85], [0.0, 9.03, 14.62], [2.0, 14.26, 15.9], [0.0, 13.2, 16.67], [2.0, 10.88, 16.81], [3.99, 8.55, 16.95], [0.0, 15.33, 17.72], [0.07, 12.73, 19.0], [2.07, 11.68, 19.78], [3.99, 9.35, 19.92], [0.09, 14.84, 20.04], [2.11, 13.8, 20.84], [2.19, 11.19, 22.08], [0.13, 10.16, 22.86], [1.78, 7.82, 22.99], [2.34, 13.36, 23.18], [0.39, 12.3, 23.68], [2.97, 10.05, 43.57], [1.0, 12.01, 43.6], [0.95, 12.0, 41.69], [1.01, 10.05, 41.67], [3.01, 12.01, 41.69], [2.97, 10.04, 39.62], [1.0, 12.01, 39.63], [0.93, 11.95, 37.64], [1.02, 10.08, 37.64], [3.03, 12.02, 37.64], [2.97, 10.03, 35.63], [1.0, 12.02, 35.63], [0.93, 11.95, 33.62], [1.02, 10.08, 33.62], [3.03, 12.02, 33.62], [2.97, 10.03, 31.61], [1.0, 12.02, 31.61], [0.87, 11.97, 29.59], [1.01, 10.05, 29.6], [3.0, 12.0, 29.61], [2.91, 10.05, 27.53], [0.88, 11.98, 27.6], [0.68, 11.98, 25.58], [0.89, 10.12, 25.3], [2.81, 12.05, 25.63], [2.97, 13.96, 43.57], [1.0, 0.26, 43.6], [0.95, 0.26, 41.69], [1.01, 13.96, 41.67], [3.01, 0.26, 41.69], [2.97, 13.95, 39.62], [1.0, 0.27, 39.63], [0.93, 0.21, 37.64], [1.02, 14.0, 37.64], [3.03, 0.28, 37.64], [2.97, 13.94, 35.63], [1.0, 0.28, 35.63], [0.93, 0.21, 33.62], [1.02, 14.0, 33.62], [3.03, 0.28, 33.62], [2.97, 13.94, 31.61], [1.0, 0.28, 31.61], [0.9, 0.24, 29.62], [1.0, 13.98, 29.59], [3.04, 0.27, 29.61], [2.88, 13.94, 27.59], [0.99, 0.31, 27.6], [0.81, 0.19, 25.66], [1.03, 14.01, 25.57], [3.02, 0.28, 25.73], [2.97, 2.22, 43.57], [1.0, 4.18, 43.6], [0.95, 4.18, 41.69], [1.01, 2.22, 41.67], [3.01, 4.18, 41.69], [2.97, 2.21, 39.62], [1.0, 4.18, 39.63], [0.93, 4.12, 37.64], [1.02, 2.26, 37.64], [3.03, 4.19, 37.64], [2.97, 2.2, 35.63], [1.0, 4.19, 35.63], [0.93, 4.12, 33.62], [1.02, 2.26, 33.62], [3.03, 4.19, 33.62], [2.97, 2.2, 31.61], [1.0, 4.19, 31.61], [0.95, 4.15, 29.6], [1.04, 2.23, 29.6], [3.09, 4.18, 29.6], [3.0, 2.21, 27.57], [1.14, 4.13, 27.59], [1.12, 4.1, 25.6], [1.19, 2.21, 25.3], [3.3, 4.19, 25.57], [2.97, 6.14, 43.57], [1.0, 8.09, 43.6], [0.95, 8.09, 41.69], [1.01, 6.14, 41.67], [3.01, 8.09, 41.69], [2.97, 6.12, 39.62], [1.0, 8.1, 39.63], [0.93, 8.03, 37.64], [1.02, 6.17, 37.64], [3.03, 8.11, 37.64], [2.97, 6.11, 35.63], [1.0, 8.1, 35.63], [0.93, 8.03, 33.62], [1.02, 6.17, 33.62], [3.03, 8.11, 33.62], [2.97, 6.11, 31.61], [1.0, 8.1, 31.61], [0.92, 8.07, 29.61], [1.05, 6.15, 29.58], [3.06, 8.09, 29.59], [3.04, 6.11, 27.57], [1.06, 8.15, 27.58], [0.96, 8.01, 25.66], [1.07, 6.18, 25.64], [3.14, 8.1, 25.66]], "largest_force_eV_per_A": 0.069}, "run_times": ["structure search with the learned potential PET-MAD and D3 (160 atoms): 316 s on 16 vCPUs (AMD EPYC).", "r²SCAN+rVV10 potentials and edges of a bulk crystal in our DFT code, 2 runs (5 atoms): 5 to 17 s each on 16 vCPUs (AMD EPYC, Intel Xeon).", "HSE06 band edges of a bulk crystal in our DFT code (5 atoms): 28 s on 16 vCPUs (AMD EPYC).", "HSE06 band edges of a bulk crystal in our DFT code (5 atoms): 19 s on 16 vCPUs (Intel Xeon).", "r²SCAN+rVV10 relaxation of a slab in our DFT code, 5 runs (60 to 160 atoms): 116 to 1,963 s each on 16 vCPUs (Intel Xeon).", "r²SCAN+rVV10 single point of a slab in our DFT code, 5 runs (60 to 160 atoms): 54 to 354 s each on 16 vCPUs (Intel Xeon)."]}